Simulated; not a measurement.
{"film": "amorphous In–Ga–Zn oxide (In:Ga:Zn = 2:1:3)", "defect": "one F in place of an O", "series": "F atoms in place of O in amorphous In–Ga–Zn oxide (In:Ga:Zn = 2:1:3), from site to site", "method": "Plane-wave PAW DFT in our DFT code, at the one k-point (¼, ¼, ¼) and at the film's own fixed lattice. r²SCAN found the structures, with the middle of a smooth cutoff at 330 eV in the searches and then at 540 eV. HSE06, DD-PBE0 and HISS are single points at those structures, at 510 eV. DD-PBE0 has 1/ε∞ = 0.26 of exact exchange, by the film's calculated ε∞, and HISS is a double range-separated hybrid. An even number of electrons was relaxed without spin, and then tested for a lower magnetic state in r²SCAN, but not in the hybrids. \"HSE06, relaxed\" is no single point, but has each structure converged again in HSE06. At each charge DFT relaxed starting structures about the site. Where a first round of those gave a form of the wanted sort, with an even number of electrons, a learned potential proposed more. The lowest form of that sort was taken, which needn't be the lowest in the cell. Where hops were searched, it then settled, step by step, into any lower minimum that it reaches with its charge kept, either over less than 0.2 eV or, if that minimum is no hop away, by a way no higher than its lowest hop. The film wasn't annealed about it. At +1 it's the ion F⁻ at the chosen O's site, or within 2.5 Å of it. At −1, r²SCAN searched for a form that traps two further electrons on metals, of which one lies within 4.2 Å of that site or of the ion. Where there is none, or the level (+1/−1) lies over the conduction edge, it's a shallow donor as far as this search shows, and any such trap is at most metastable. Its starts had the ion at or beside its site, so that form and level are for an ion that has had no time to diffuse away. Parting into a neutral vacancy and a distant ion is often lower, and is estimated apart, where both were calculated. That adds the vacancy's formation energy to that of the added ion that is its cell's lowest in r²SCAN, with no interaction or barrier. Charge 0 wasn't searched, since all three traps of one electron that we tested gave it to the band in a larger cell. A hop moves the defect by over 1.5 Å, or changes which anions are bonded to each other. It keeps its charge all the way, and in r²SCAN has a barrier back of at least 0.15 eV. Ways on which the charge leaves for a band weren't aimed at, and don't count. A move of under 2.5 Å counts only if the ion both loses a metal and gains one. Changing places with an O was hardly searched. A hop may only cross the void that it's in, and leaving that can take several times as much, so the lowest doesn't show how mobile it is. Its hops were aimed at places between the film's atoms. Most leave its own site vacant, though an O may move in. Those by way of a second vacancy, which may be far lower, weren't searched. A hop's barrier is r²SCAN's highest saddle over the start, with no zero-point energy or correction for images. Where it has several, those within 0.1 eV of that one were tested too, and some lower ones, as where its prefactor is large. Its rate adds the waiting time over any of them that lengthens the wait by a quarter or more in some method. An untested one may still be the slowest. A rate is along that one way, and counts no time in any minimum but the start. A hop's end may fall further. A single hop may be undone, so these aren't the activation energies of diffusion. Climbing-image nudged elastic bands (NEBs) ran towards the likeliest neighbouring minima. A saddle was sought at each hump, and any that converged was relaxed down both sides, until saddles, or NEBs with no hump, joined the two ends, or a few rounds had run. The lowest hops found are given, with each sort of end in turn. Rates are from harmonic transition-state theory with quantum modes and no thermal expansion, times Skodje and Truhlar's tunnelling factor for a parabolic barrier. A prefactor is one saddle's rate divided by exp(−barrier/kT), so it includes the zero-point energy, which the barrier leaves out. Every method's rate has r²SCAN's prefactor, in which any other mode within 15 cm⁻¹ of zero counts as 15. The modes are the whole cell's, at the lower cutoff. Structures and charges are r²SCAN's. A way that was still unjoined after a few rounds of NEBs was dropped, unless those put it under every joined hop, in which case more were run. In, Ga and Zn count as bonded to O, F or N within 2.65, 2.35 and 2.5 Å, and to Cl within 0.35 more. Two anions are bonded within 2.1 Å, or 2.3 with Cl. A metal's count of O leaves out an added O₂. Its bond to O is broken or made if it passes that length by 0.15 Å on both sides.", "film's_making": "The film is modelled by 7 cubic, periodic and stoichiometric cells of 162 atoms, with no surface and no hydrogen of their own. A learned potential cooled each from a melt, at 10 K/ps from 1,900 to 700 K, at no pressure. 3 more of this film's cells were dropped for beginning to crystallise. r²SCAN relaxed the cells to zero pressure, though a cube keeps a shear stress of about 1 GPa, and aged them: it put a vacancy (neutral, and +2) or a proton at each O, or a hydride beside each metal atom, relaxed, undid that and relaxed again, and kept any form that was over 0.04 eV lower with no O–O or metal–metal bond. A wider search can still find lower ones. A sputtered or ALD film isn't made so, and its structure may differ.", "known_errors": "At 14 sites of seven such defects in two compositions, r²SCAN's search was repeated with about twice the starts and paths. Two, of F and Cl in an O's place, found lower starts and hadn't ended. Of the others' 14 lowest barriers, eight stayed within 0.05 eV, and six fell, by 3 to 23%, so a lower hop is often missed. Converged again in cells four times as large, in r²SCAN at the lower cutoff, 13 barriers moved by 0.06 eV (root mean square; 4% of their mean), and one of them by about 20%. Another, which moves 26 atoms, didn't converge there. At the same structures, 94 r²SCAN barriers, none of them O₂'s, differed in VASP by 0.05 eV (root mean square; 4% of their mean), and the oxide ion's by 9%. Against the RPA at the same structures, 131 barriers of F, Cl, N₂ and the oxide ion differed by 8% in r²SCAN, 4% in HSE06, 5% in DD-PBE0 and 14% in HISS (root mean squares, over their mean of 1.3 eV). These defects' prefactors weren't tested, and nor was the harmonic approximation.", "lab_check": "We know of no measured barrier or rate that is surely this defect's, so these values are unchecked.", "cell": {"atoms": "In24 Ga12 Zn36 O90", "side_Å": 12.56, "film's_density_g/cm³": 6.06}, "site": "cell 6, site 121 (In2Ga), an O that was chosen at random, apart from its cell's others", "charges": [{"charge": "+1", "start": {"it_is": "a fluoride ion", "its_anions": [{"atom": "F", "its_metals_(and_how_many_O_each_has)": "In at 2.08 Å (5 O), In at 2.20 Å (5 O)", "Bader_charge_e": -0.79}]}, "search": "36 relaxations at neighbouring places, 14 NEBs and 13 saddles, some of which may be the same", "hops": [{"hop": "F moves to another place", "its_move_Å": 2.0, "its_metals": {"kept": "In", "lost": "In", "gained": "Zn"}, "from_its_site_at_the_start_and_the_end_Å": [0.5, 1.8], "an_O_ends_within_1_Å_of_where_it_was": false, "saddles_on_the_way": 2, "film's_change": {"furthest_move": "F by 2.00 Å", "move_over_0.5_Å": "1 F, 2 O and 3 Zn", "bonds_broken": "1 In–O and 4 Zn–O", "bonds_made": "1 In–O and 2 Zn–O"}, "saddle": {"its_unstable_mode_moves_most": "F", "its_anions": [{"atom": "F", "its_metals_(and_how_many_O_each_has)": "In at 2.09 Å (5 O), Zn at 2.13 Å (4 O), In at 2.39 Å (5 O)", "Bader_charge_e": -0.78}], "atoms_within_3.5_Å_of_the_moving_F_xyz": "F 0.00 0.00 0.00; In -1.42 1.40 -0.63; Zn 1.85 0.43 -0.96; In 0.34 -2.25 -0.74; O 2.05 -1.38 0.45; O 0.96 -0.93 -2.24; O -1.95 0.96 1.53; O 0.04 2.86 0.22; O -1.92 -0.29 -2.16; Ga -1.16 -0.08 2.86; Zn 2.32 -0.28 2.05; O 0.67 -0.49 3.19; Ga 1.01 2.70 1.72", "imaginary_wavenumber_cm⁻¹": 63}, "end": {"it_is": "a fluoride ion", "its_anions": [{"atom": "F", "its_metals_(and_how_many_O_each_has)": "Zn at 1.93 Å (3 O), In at 2.13 Å (5 O)", "Bader_charge_e": -0.79}]}, "end_over_the_start_eV": {"r²SCAN": 0.92, "HSE06": 0.87, "DD-PBE0": 0.87, "HISS": 0.78, "HSE06, relaxed": 0.86}, "barrier_eV": {"r²SCAN": 1.16, "HSE06": 1.11, "DD-PBE0": 1.11, "HISS": 1.09, "HSE06, relaxed": 1.11}, "barrier's_range_across_methods": {"eV": 0.08, "percent_of_their_mean": 7}, "zero-point_change_eV": 0.0, "rates": {"100 °C": {"prefactor_THz": 4.8, "log10_of_the_rate_per_second": {"r²SCAN": -3.0, "HSE06": -2.3, "DD-PBE0": -2.3, "HISS": -2.0, "HSE06, relaxed": -2.3}, "range_in_decades": 1.0}, "250 °C": {"prefactor_THz": 5.4, "log10_of_the_rate_per_second": {"r²SCAN": 1.5, "HSE06": 2.0, "DD-PBE0": 2.0, "HISS": 2.3, "HSE06, relaxed": 2.1}, "range_in_decades": 0.7}, "400 °C": {"prefactor_THz": 5.7, "log10_of_the_rate_per_second": {"r²SCAN": 4.0, "HSE06": 4.5, "DD-PBE0": 4.4, "HISS": 4.6, "HSE06, relaxed": 4.5}, "range_in_decades": 0.6}}}], "barriers_of_the_other_hops_that_were_found,_in_r²SCAN_at_the_lower_cutoff_eV": [1.75, 1.89, 1.99, 2.03, 2.13, 3.4], "notes": ["While its hops were searched, it settled 0.07 eV under the first search's lowest form, in r²SCAN, and they start from there."]}], "note_on_the_runs": "A run of rough relaxations has up to four, with the time of all and the steps of the longest.", "run_times": ["rough r²SCAN relaxations of a search, in our DFT code, 10 runs (162 atoms): 365 to 1,287 s each on 4 vCPUs (AMD EPYC, Intel Xeon).", "rough r²SCAN bands, with their saddles and descents, in our DFT code, 14 runs (162 atoms): 366 to 2,732 s each on 4 vCPUs (AMD EPYC, AMD EPYC 9755, Intel Xeon).", "r²SCAN saddle search and single point, in our DFT code (162 atoms): 205 s on 8 vCPUs (AMD EPYC).", "single points in HSE06, DD-PBE0, HISS, with the search for lower states, in our DFT code, 2 runs (162 atoms): 39 to 46 s each on one H100.", "HSE06 saddle search and single point, in our DFT code (162 atoms): 39 s on one H100.", "r²SCAN relaxation and single point, in our DFT code (162 atoms): 213 s on 8 vCPUs (AMD EPYC 9755).", "HSE06 relaxation and single point, in our DFT code (162 atoms): 23 s on one H100.", "the whole cell's rough r²SCAN force constants, by finite differences, in our DFT code, 2 runs (162 atoms): 199 to 201 s each on one H100."]}